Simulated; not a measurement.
{"step": "CCHC(C)CHCCHC* → CCHC(C)CHC* + CHC*", "face": "Ru(10-11)", "method": "r²SCAN+rVV10 single points in two plane-wave PAW programs, our DFT code and VASP 6.6.1 (at 600 eV, mostly on its GW or hard potentials, with real-space projectors and from a rough start in RPBE), on a saddle and the minima on its two sides, as rev-vdW-DF2 made them from a learned potential's path. They share the slab of 56 atoms, the k-mesh and the smearing. Both values are without spin, so that they can be compared. rev-vdW-DF2 found no moment at the saddle, though r²SCAN may have a lower, magnetic state. The minima needn't be the lowest states of the reactants and products, and a star marks what is adsorbed. This tests the programs, and says nothing of the functional's own error.", "bonded": {"before": "C to 4 Ru (×3); C to 1 Ru (×4); C to 3 Ru", "top": "C to 4 Ru (×3); C to 2 Ru; C to 1 Ru (×3); C to 3 Ru", "after": "C to 4 Ru (×2); C to 2 Ru; C to 3 Ru (×2); C to 1 Ru (×3)"}, "top_above_the_minimum_before_it_eV": {"our DFT code": 0.44, "VASP": 0.442, "difference": "0.002 eV, 0.5% of their mean size"}, "top_above_the_minimum_after_it_eV": {"our DFT code": 0.308, "VASP": 0.307, "difference": "0.001 eV, 0.3% of their mean size"}, "run_times": ["r²SCAN+rVV10 single point on a slab in our DFT code, with a search for lower electronic states, 3 runs (67 atoms): 124 to 293 s each on 16 vCPUs (AMD EPYC, Intel Xeon)."]}